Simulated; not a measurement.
{"series": "Wet etching by F⁻, with 1 further water molecule: Si(GeH₃)–GeH₃, with H or OH on the centre", "what_changes": "the number of OH groups on the centre", "about": "These values are gathered from the members' own records, and the series may have further members that aren't given here. A pair of members is compared in the methods that have both. The methods disagree on it if two put it in opposite orders, each by more than any stated margin, and it's otherwise too close to tell if one is within that margin. Signs are counted likewise. A percentage is null where the mean size is within the margin. Agreement between methods doesn't show that they're right.", "quantities": [{"quantity": "the free-energy barrier at 25 °C, in kJ/mol, as the largest rise from the separate reactants, their complex or an intermediate", "methods_and_checks": ["Each cluster is a free molecule, whose name gives the bond that breaks after a dash, or as atoms 1 and 2 of its SMILES, and one step's rate isn't a film's etch rate. The functionals' values are def2-TZVPD single points by PySCF 2.15.1, in SMD water unless another continuum is named, on B3LYP-D4's structures, which a learned potential proposed, and with B3LYP-D4's vibrations. Any CCSD(T) is Psi4 1.11's DLPNO, with MP2's correction to the basis limit and ωB97M-V's solvation. The separate reactants are the cluster alone, and the etchant with its waters, each at 1 mol/L but for water, which is pure. Every method's barrier is along the path whose top is the lowest found by ωB97M-V, though it may start from a minimum beside that path, and every method's highest free energy is on that same path, which needn't be the lowest by the other methods. These calculations missed their check against measurements. ωB97M-V's barriers are 13 kJ/mol (17%) off on average for molecules in water, and order 49 of 53 clearly different pairs rightly, but its differences are about as far off as the measured ones are large. Against films' etch rates it's 27 kJ/mol (30%) off for Si, Ge and their compounds, and 44 (54%) too low for metals' oxides. It orders only 24 of 35 clear pairs of films rightly, and wrongly makes nitride faster than silica in dilute HF, and Ge slower than Si in H₂O₂.", "The continuum alone hydrates a small ion too weakly, so with few waters the separate reactants lie too high, by tens of kJ/mol where there are none, and the levels above them are too low. The barrier can still be much higher, with so little water to carry a proton or hydrate the group that leaves."], "members": [{"member": "SiH₂(GeH₃)–GeH₃", "note": "Associative.", "ωB97M-V": 39.8, "PBE0-D3(BJ)": 48.7, "r²SCAN-D4": 34.8, "LC-ωPBE-D3(BJ)": 59.3, "CCSD(T)": 47.8, "ωB97M-V in C-PCM": 31.8}, {"member": "Si(GeH₃)(OH)₂–GeH₃", "note": "Associative.", "ωB97M-V": 19.1, "PBE0-D3(BJ)": 30.2, "r²SCAN-D4": 28.1, "LC-ωPBE-D3(BJ)": 23.9, "ωB97M-V in C-PCM": 24.9}], "agreement": {"margin": 4.0, "all methods": {"on_each_member's_sign": {"agree": 2, "disagree": 0}, "on_each_pair's_order": {"agree": 1, "disagree": 0}}, "PBE0-D3(BJ) against ωB97M-V": {"on_each_member's_sign": {"agree": 2, "disagree": 0}, "on_each_pair's_order": {"agree": 1, "disagree": 0}, "mean_difference": 10.0, "mean_absolute_difference_as_percent_of_the_mean_size": 34.0, "mean_absolute_difference_in_changes_between_members_as_percent_of_their_mean_size": 10.6}, "r²SCAN-D4 against ωB97M-V": {"on_each_member's_sign": {"agree": 2, "disagree": 0}, "on_each_pair's_order": {"agree": 1, "disagree": 0}, "mean_difference": 2.0, "mean_absolute_difference_as_percent_of_the_mean_size": 23.8, "mean_absolute_difference_in_changes_between_members_as_percent_of_their_mean_size": 67.6}, "LC-ωPBE-D3(BJ) against ωB97M-V": {"on_each_member's_sign": {"agree": 2, "disagree": 0}, "on_each_pair's_order": {"agree": 1, "disagree": 0}, "mean_difference": 12.1, "mean_absolute_difference_as_percent_of_the_mean_size": 41.3, "mean_absolute_difference_in_changes_between_members_as_percent_of_their_mean_size": 71.0}, "ωB97M-V in C-PCM against ωB97M-V": {"on_each_member's_sign": {"agree": 2, "disagree": 0}, "on_each_pair's_order": {"agree": 1, "disagree": 0}, "mean_difference": -1.1, "mean_absolute_difference_as_percent_of_the_mean_size": 23.4, "mean_absolute_difference_in_changes_between_members_as_percent_of_their_mean_size": 66.7}}}, {"quantity": "the path's highest free energy above the separate reactants at 25 °C, in kJ/mol", "methods_and_checks": ["Each cluster is a free molecule, whose name gives the bond that breaks after a dash, or as atoms 1 and 2 of its SMILES, and one step's rate isn't a film's etch rate. The functionals' values are def2-TZVPD single points by PySCF 2.15.1, in SMD water unless another continuum is named, on B3LYP-D4's structures, which a learned potential proposed, and with B3LYP-D4's vibrations. Any CCSD(T) is Psi4 1.11's DLPNO, with MP2's correction to the basis limit and ωB97M-V's solvation. The separate reactants are the cluster alone, and the etchant with its waters, each at 1 mol/L but for water, which is pure. Every method's barrier is along the path whose top is the lowest found by ωB97M-V, though it may start from a minimum beside that path, and every method's highest free energy is on that same path, which needn't be the lowest by the other methods. These calculations missed their check against measurements. ωB97M-V's barriers are 13 kJ/mol (17%) off on average for molecules in water, and order 49 of 53 clearly different pairs rightly, but its differences are about as far off as the measured ones are large. Against films' etch rates it's 27 kJ/mol (30%) off for Si, Ge and their compounds, and 44 (54%) too low for metals' oxides. It orders only 24 of 35 clear pairs of films rightly, and wrongly makes nitride faster than silica in dilute HF, and Ge slower than Si in H₂O₂.", "The continuum alone hydrates a small ion too weakly, so with few waters the separate reactants lie too high, by tens of kJ/mol where there are none, and the levels above them are too low. The barrier can still be much higher, with so little water to carry a proton or hydrate the group that leaves."], "members": [{"member": "SiH₂(GeH₃)–GeH₃", "ωB97M-V": 39.8, "PBE0-D3(BJ)": 48.7, "r²SCAN-D4": 34.8, "LC-ωPBE-D3(BJ)": 59.3, "CCSD(T)": 47.8, "ωB97M-V in C-PCM": 31.8}, {"member": "Si(GeH₃)(OH)₂–GeH₃", "ωB97M-V": 6.3, "PBE0-D3(BJ)": 13.2, "r²SCAN-D4": 4.7, "LC-ωPBE-D3(BJ)": 14.9, "ωB97M-V in C-PCM": 6.0}], "agreement": {"margin": 4.0, "all methods": {"on_each_member's_sign": {"agree": 2, "disagree": 0}, "on_each_pair's_order": {"agree": 1, "disagree": 0}}, "PBE0-D3(BJ) against ωB97M-V": {"on_each_member's_sign": {"agree": 2, "disagree": 0}, "on_each_pair's_order": {"agree": 1, "disagree": 0}, "mean_difference": 7.9, "mean_absolute_difference_as_percent_of_the_mean_size": 34.3, "mean_absolute_difference_in_changes_between_members_as_percent_of_their_mean_size": 6.0}, "r²SCAN-D4 against ωB97M-V": {"on_each_member's_sign": {"agree": 2, "disagree": 0}, "on_each_pair's_order": {"agree": 1, "disagree": 0}, "mean_difference": -3.3, "mean_absolute_difference_as_percent_of_the_mean_size": 14.3, "mean_absolute_difference_in_changes_between_members_as_percent_of_their_mean_size": 10.1}, "LC-ωPBE-D3(BJ) against ωB97M-V": {"on_each_member's_sign": {"agree": 2, "disagree": 0}, "on_each_pair's_order": {"agree": 1, "disagree": 0}, "mean_difference": 14.1, "mean_absolute_difference_as_percent_of_the_mean_size": 61.0, "mean_absolute_difference_in_changes_between_members_as_percent_of_their_mean_size": 32.5}, "ωB97M-V in C-PCM against ωB97M-V": {"on_each_member's_sign": {"agree": 2, "disagree": 0}, "on_each_pair's_order": {"agree": 1, "disagree": 0}, "mean_difference": -4.15, "mean_absolute_difference_as_percent_of_the_mean_size": 18.0, "mean_absolute_difference_in_changes_between_members_as_percent_of_their_mean_size": 23.0}}}]}